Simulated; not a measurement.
{"formula": "Y3PtSi3", "space_group": "Imm2", "property": "magnetic ground state among collinear orders", "method": {"name": "r²SCAN", "program": "dft", "known_error": "On metals with no moment on V to Ni or in an f shell in our tests, it told rightly whether a magnet has a net moment or is an antiferromagnet in 4 of 7, gave moments to 7 of 18 that have no magnetic order, and made weak magnets' moments several times too large. Its competing phases and elements may have used any of our builds. Put on one zero, their energies agreed within 0.13 meV per atom in nine of ten, but about one magnetic run in fifty ended in another state."}, "notes": ["The moments are spins alone, and a site's is that within a sphere whose radius is about 0.4 of its atom's shortest bond.", "A label such as Y1 counts that element's sites, in the structure's order.", "The values with spin–orbit coupling rest on a further run, with no atom moved and the spins started along c. All the others leave it out.", "The polarisation is averaged over about 0.1 eV."], "caution": "Some of these results are doubtful; see the notes after them.", "values": {"magnetic_order": "ferromagnetic", "kind_of_order_is_decided_in_this_method": false, "net_moment_μB_per_formula_unit": 0.25, "magnetisation_T": 0.02, "site_moments_μB": {"Y1": 0.04, "Y2": 0.04}, "spin_polarisation_at_fermi_level_percent": 8, "with_spin_orbit": {"net_spin_moment_μB_per_formula_unit": 0.16}, "without_it_on_the_same_k_points": {"net_spin_moment_μB_per_formula_unit": 0.13}, "list_of_orders": [{"order": "parallel spins", "energy_meV_per_magnetic_atom": 0}, {"order": "no moments", "energy_meV_per_magnetic_atom": 2.0}]}, "structure": {"cell": {"a": 3.952, "b": 4.205, "c": 17.89}, "sites": [["Y", "2a", 0, 0, 0], ["Y", "2a", 0, 0, 0.3686], ["Y", "2b", 0, 0.5, 0.6844], ["Pt", "2b", 0, 0.5, 0.1188], ["Si", "2a", 0, 0, 0.5381], ["Si", "2a", 0, 0, 0.8305], ["Si", "2b", 0, 0.5, 0.2491]], "relaxed_in": "r²SCAN", "starting_structure": "a guess, made by putting other elements into a known structure and scaling its cell"}, "ground_state": {"method": "r²SCAN", "program": "dft", "energy_above_hull_meV_per_atom": 54}, "notes_on_the_results": {"notes": ["By their coarse meshes of k-points, the list's energies can be several meV off.", "Another structure of this formula, one built by analogy with a form of Sc₃PtSi₃, in space group Pnma, lies 39 meV per atom below the crystal.", "The magnetic order is undecided, since the lowest states are too close to rank with confidence. The values are for one of them. DFT often gives a metal weak moments that the real one lacks, so this one's may not be real.", "This is the lowest state found from seven collinear starts. The list's distances and energies, per magnetic atom, are from rougher runs with fewer k-points, on the structure relaxed from parallel spins. With the full k-points, and relaxed only where that promised a gain, the best other state lies 1.6 meV per magnetic atom higher. The atoms that count as magnetic here are 2/3 of the Y.", "Its states at the Fermi level have no value with spin–orbit coupling, since the ground state and the further runs with it and without it don't all have the same net moment, which may or may not be the coupling's doing."]}}